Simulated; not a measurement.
{"material": "C2/c BiO₂(11-1) on P4₂/mnm SnO₂(110)", "family": "junctions of semiconductors and insulators", "design": {"substrate": "SnO2", "film": "BiO2", "fit": 1}, "method": "One abrupt interface between two stoichiometric slabs in vacuum, at 0 K, with the film strained to the substrate. Indices are on the axes of each space group's standard setting. Each crystal was relaxed beforehand in r²SCAN+rVV10 in VASP. The learned potential PET-MAD ranked its faces and endings, and with D3 chose the arrangement, and but for magnetic metals and some other magnets set the film's thinning and inner displacements and each slab's far face, which DFT holds as they are. r²SCAN+rVV10 in our DFT code (PAW, 480 eV, dipole correction) relaxed up to 6 Å on each side of the interface, and the same atoms of each slab alone, for up to three pairs of endings. The values are those of the pair with the highest work of separation less the cost of its two cuts, which is the potential's less what the bare slabs gain in DFT. Band edges are those of the unstrained bulk crystals in HSE06, plus any spin–orbit shift from r²SCAN in VASP, lined up by the atoms' potentials in each slab's middle, and followed to the interface along any field there.", "check_against_measurements": {"summary": "The valence offsets were compared with published measurements on 103 pairs, whatever face was measured, and the conduction offsets on 40, many of them derived from measured gaps. They were 0.91 and 0.93 eV off (root mean square). Half of the valence offsets were within 0.38 eV, but 19 missed by over 1 eV, and the worst by 3.9 eV. Sorted afterwards, those with a face that is said to be made neutral by a partly filled plane, or with a warning of a field, did no better than predicting no change, and those with a gap of over 6 eV were about 1.2 eV off. The work and the dipole are unchecked. About a fifth of the library was added after this comparison: most of its magnets, ordered alloys and semimetals, every crystal of over 24 atoms, and those with Pr, Nd or a noble gas.", "properties": {"valence offset": {"bar": "missed, with a mean error in a change of 0.92 eV, against a bar of 0.35 and 1.76 for predicting no change", "least_change_taken_as_resolved": "0.95 eV"}, "conduction offset": {"bar": "missed, with a mean error in a change of 0.70 eV, against a bar of 0.35 and 1.42 for predicting no change", "least_change_taken_as_resolved": "0.95 eV"}}}, "known_limit": "Our DFT code often warns that a k-mesh, which is shifted off Γ, lacks the crystal's symmetry. For 107 bulk crystals with that warning, the HSE06 gaps were within 0.1 eV of VASP's. Its effect on the slabs is untested.", "warnings": ["Nothing tests how far the two crystals would react in time, or whether this interface could be grown. Other faces, endings or oxygen contents can give very different values."], "caution": "Some of these results are doubtful; see the notes after them.", "substrate": {"formula": "SnO2", "space_group": "P4_2/mnm", "lattice_lengths_A": [4.752, 4.752, 3.205], "face": "(110)", "cells_in_the_ending": 1, "outer_planes_before_relaxing": "O, Sn₂O₂ at 1.3 Å, O at 2.6 Å", "on_the_relaxed_bare_face": "each element's outermost atom lies at a depth of 0.0 Å for O and 1.2 Å for Sn", "hse06_gap_eV": 2.85, "r2scan_rvv10_gap_without_spin_orbit_coupling_eV": 1.75, "spin_orbit_coupling_included": true, "bare_ionisation_energy_eV": 9.12, "bare_electron_affinity_eV": 6.27}, "film": {"formula": "BiO2", "space_group": "C2/c", "lattice_lengths_A": [12.357, 5.165, 5.562], "face": "(11-1)", "cells_in_the_ending": 1, "outer_planes_before_relaxing": "BiO, O at 0.9 Å, O₂ at 1.8 Å, Bi₂O at 2.1 Å (the cut goes through a plane of Bi₂O₂, and leaves it partly filled, with BiO)", "on_the_relaxed_bare_face": "each element's outermost atom lies at a depth of 0.0 Å for O and 0.2 Å for Bi", "note": "The lattice lengths are the unstrained crystal's, and the bare levels the strained film's.", "hse06_gap_eV": 2.31, "r2scan_rvv10_gap_without_spin_orbit_coupling_eV": 1.63, "spin_orbit_coupling_included": true, "bare_ionisation_energy_eV": 7.09, "bare_electron_affinity_eV": 4.79}, "fit": "1 cell of BiO₂(11-1) on 2 of SnO₂(110), with [1-10] along [001], in 43.1 Å² and 132 atoms; the film is strained by +1.4% and −4.9% in the plane and +1.7% along its normal", "values": {"valence_offset_eV": 0.42, "conduction_offset_eV": -0.12, "work_of_separation_J_per_m2": 0.71, "shortest_distance_across_A": 2.08, "interface_dipole_eV": -1.6, "alignment": "between types I and II, as the two conduction edges are nearly level"}, "standard_errors": {}, "definitions": {"valence_offset_eV": "The film's valence edge less the substrate's.", "conduction_offset_eV": "The film's conduction edge less the substrate's.", "work_of_separation_J_per_m2": "The energy to part the interface into two relaxed slabs, with the film still strained.", "shortest_distance_across_A": "The shortest distance between an atom of the substrate and one of the film.", "interface_dipole_eV": "How far joining raises the film's levels against the substrate's, from where a common vacuum level puts them."}, "search": ["the learned potential PET-MAD, with D3's dispersion, relaxed 32 placings, and has a work of separation of 0.60 J/m² for this one", "SnO₂ ends, before relaxing and in one cell of its face, in O, Sn₂O₂ at 1.3 Å, O at 2.6 Å", "BiO₂ ends, before relaxing and in one cell of its face, in BiO, O at 0.9 Å, O₂ at 1.8 Å, Bi₂O at 2.1 Å (the cut goes through a plane of Bi₂O₂, and leaves it partly filled, with BiO)"], "other_endings": [], "bonding": "shortest distance across 2.08 Å (O–Sn, the film's atom first); contacts within 1.17 times their covalent radii and 0.7 Å of both atoms' shortest: O–Sn 2.3 per nm² at 2.08 Å, Bi–Sn 2.3 per nm² at 3.02 Å", "structure": {"cell_A": [[-6.41, 0.0, 0.0], [-3.205, -6.72, 0.0], [0.0, 0.0, 53.76]], "symbols": "O Sn Sn O O O O Sn Sn O O O O Sn Sn O O O O Sn Sn O O O O Sn Sn O O O O Sn Sn O O O O Sn Sn O O O O Sn Sn O O O O Sn Sn O O O O Sn Sn O O O O Sn Sn O O O O Sn Sn O O O O Bi O O O Bi Bi O O O O Bi Bi O O O O Bi Bi O O O O Bi Bi O O O O Bi Bi O O O O Bi Bi O O O O Bi Bi O O O O Bi Bi O O O O Bi Bi O O O Bi O", "substrate_atoms": 72, "positions_from_the_learned_potential_A": [[-3.21, -6.72, 7.04], [-6.41, -3.36, 8.48], [-4.81, -0.0, 8.21], [-4.81, -4.61, 8.22], [-4.81, -2.12, 8.21], [-6.41, -0.0, 9.66], [-6.41, -3.36, 10.47], [-3.2, -0.0, 11.7], [-4.81, -3.36, 11.79], [-4.81, -1.32, 11.75], [-4.81, -5.41, 11.75], [-6.41, -3.36, 13.05], [-3.2, 0.0, 13.8], [-6.41, -3.36, 15.1], [-1.6, 0.0, 15.1], [-4.81, -4.67, 15.1], [-4.81, -2.05, 15.1], [-3.2, 0.0, 16.41], [-6.41, -3.36, 17.16], [-3.2, 0.0, 18.46], [-4.81, -3.36, 18.46], [-4.81, -1.31, 18.46], [-4.81, -5.41, 18.46], [-6.41, -3.36, 19.77], [-3.2, 0.0, 20.52], [-6.41, -3.35, 21.87], [-1.63, -0.01, 21.79], [-4.81, -4.68, 21.85], [-4.79, -2.06, 21.79], [-3.21, -0.04, 23.16], [-6.4, -3.26, 23.9], [-6.44, -6.66, 25.27], [-4.77, -3.37, 25.33], [-4.83, -1.27, 25.38], [-4.76, -5.46, 25.11], [-6.36, -3.6, 26.48], [-6.41, -6.72, 7.04], [-3.21, -3.36, 8.48], [-1.6, -0.0, 8.21], [-8.01, -4.61, 8.22], [-1.6, -2.12, 8.21], [-3.2, -0.0, 9.66], [-3.21, -3.36, 10.47], [-6.41, -0.0, 11.7], [-8.01, -3.36, 11.79], [-1.6, -1.32, 11.75], [-8.01, -5.41, 11.75], [-3.2, -3.36, 13.05], [0.0, 0.0, 13.8], [-3.2, -3.36, 15.1], [-4.81, 0.0, 15.1], [-8.01, -4.67, 15.1], [-1.6, -2.05, 15.1], [0.0, 0.0, 16.41], [-3.2, -3.36, 17.16], [0.0, 0.0, 18.46], [-1.6, -3.36, 18.46], [-1.6, -1.31, 18.46], [-8.01, -5.41, 18.46], [-3.2, -3.36, 19.77], [0.0, 0.0, 20.52], [-3.2, -3.37, 21.87], [-4.78, -0.01, 21.78], [-8.01, -4.68, 21.84], [-1.62, -2.06, 21.79], [-6.41, -0.08, 23.01], [-3.19, -3.29, 23.95], [-6.4, -0.05, 24.94], [-7.98, -3.37, 25.35], [-1.59, -1.25, 25.38], [-8.08, -5.45, 25.15], [-3.16, -3.46, 26.63], [-6.9, -4.55, 46.72], [-2.58, -4.07, 46.57], [-2.46, -1.99, 46.28], [-6.21, -2.28, 44.85], [-4.24, -4.42, 44.98], [-1.55, -1.22, 44.62], [-6.25, -4.43, 44.77], [-8.31, -4.32, 44.53], [-6.28, -6.54, 44.37], [-0.15, -0.0, 43.68], [-2.24, -2.12, 42.92], [-3.3, -4.7, 42.87], [-4.84, -1.23, 42.83], [-5.85, -4.0, 42.71], [-7.96, -5.93, 42.04], [-4.89, -6.19, 41.26], [-6.12, -1.55, 41.04], [-6.53, -4.92, 40.9], [-1.72, -1.56, 40.9], [-3.73, -1.58, 40.76], [-1.76, -3.66, 40.56], [-5.13, -3.86, 39.77], [-7.16, -5.87, 39.11], [-5.03, -1.82, 39.01], [-3.41, -5.09, 38.95], [-1.29, -1.03, 38.86], [-3.31, -3.04, 38.19], [-6.69, -3.24, 37.41], [-4.71, -5.33, 37.21], [-1.91, -1.98, 37.07], [-6.72, -5.34, 37.07], [-8.73, -5.36, 36.92], [-3.55, -0.72, 36.73], [-0.52, -0.92, 35.94], [-2.54, -2.93, 35.27], [-3.62, -5.6, 35.18], [-5.2, -2.15, 35.12], [-6.29, -4.81, 35.03], [-5.1, -0.1, 34.36], [-2.07, -0.3, 33.57], [-6.5, -2.39, 33.38], [-6.89, -5.76, 33.25], [-2.1, -2.4, 33.24], [-4.11, -2.42, 33.06], [-8.56, -4.51, 32.9], [-5.47, -4.71, 32.14], [-7.54, -6.72, 31.48], [-5.42, -2.71, 31.29], [-3.66, -5.91, 31.43], [-1.6, -1.97, 31.2], [-3.67, -3.96, 30.49], [-7.13, -4.23, 29.67], [-5.08, -6.17, 29.68], [-2.26, -2.85, 29.43], [-7.09, -6.31, 29.42], [-9.1, -6.25, 29.36], [-3.98, -1.68, 29.28], [-0.96, -1.84, 28.29], [-4.18, -6.54, 27.81], [-6.36, -6.48, 27.36]], "relaxed_positions_A": [[-3.21, -6.72, 7.04], [-6.41, -3.36, 8.48], [-4.81, -0.0, 8.21], [-4.81, -4.61, 8.22], [-4.81, -2.12, 8.21], [-6.41, -0.0, 9.66], [-6.41, -3.36, 10.47], [-3.2, -0.0, 11.7], [-4.81, -3.36, 11.79], [-4.81, -1.32, 11.75], [-4.81, -5.41, 11.75], [-6.41, -3.36, 13.05], [-3.2, 0.0, 13.8], [-6.41, -3.36, 15.1], [-1.6, 0.0, 15.1], [-4.81, -4.67, 15.1], [-4.81, -2.05, 15.1], [-3.2, 0.0, 16.41], [-6.41, -3.36, 17.16], [-3.2, 0.0, 18.46], [-4.81, -3.36, 18.46], [-4.81, -1.31, 18.46], [-4.81, -5.41, 18.46], [-6.41, -3.36, 19.77], [-3.2, 0.0, 20.52], [-6.41, -3.35, 21.86], [-1.63, -0.01, 21.78], [-4.8, -4.68, 21.85], [-4.79, -2.06, 21.8], [-3.21, -0.03, 23.15], [-6.39, -3.28, 23.9], [-6.44, -6.66, 25.23], [-4.76, -3.37, 25.34], [-4.82, -1.28, 25.35], [-4.74, -5.46, 25.11], [-6.34, -3.59, 26.49], [-6.41, -6.72, 7.04], [-3.21, -3.36, 8.48], [-1.6, -0.0, 8.21], [-8.01, -4.61, 8.22], [-1.6, -2.12, 8.21], [-3.2, -0.0, 9.66], [-3.21, -3.36, 10.47], [-6.41, -0.0, 11.7], [-8.01, -3.36, 11.79], [-1.6, -1.32, 11.75], [-8.01, -5.41, 11.75], [-3.2, -3.36, 13.05], [0.0, 0.0, 13.8], [-3.2, -3.36, 15.1], [-4.81, 0.0, 15.1], [-8.01, -4.67, 15.1], [-1.6, -2.05, 15.1], [0.0, 0.0, 16.41], [-3.2, -3.36, 17.16], [0.0, 0.0, 18.46], [-1.6, -3.36, 18.46], [-1.6, -1.31, 18.46], [-8.01, -5.41, 18.46], [-3.2, -3.36, 19.77], [0.0, 0.0, 20.52], [-3.2, -3.37, 21.88], [-4.78, -0.01, 21.77], [-8.01, -4.68, 21.85], [-1.61, -2.06, 21.8], [-6.4, -0.08, 23.01], [-3.18, -3.3, 23.97], [-6.39, -0.06, 24.94], [-7.96, -3.37, 25.35], [-1.59, -1.26, 25.35], [-8.08, -5.45, 25.14], [-3.13, -3.46, 26.67], [-6.94, -4.54, 46.62], [-2.62, -4.07, 46.47], [-2.5, -1.99, 46.18], [-6.25, -2.28, 44.76], [-4.28, -4.41, 44.88], [-1.6, -1.21, 44.52], [-6.3, -4.43, 44.67], [-8.35, -4.32, 44.43], [-6.33, -6.54, 44.27], [-0.2, -0.0, 43.58], [-2.28, -2.11, 42.82], [-3.34, -4.7, 42.77], [-4.88, -1.23, 42.73], [-5.89, -3.99, 42.61], [-8.01, -5.93, 41.94], [-4.94, -6.19, 41.16], [-6.16, -1.54, 40.94], [-6.57, -4.92, 40.8], [-1.76, -1.56, 40.8], [-3.78, -1.58, 40.66], [-1.8, -3.66, 40.47], [-5.17, -3.86, 39.67], [-7.2, -5.87, 39.01], [-5.07, -1.81, 38.91], [-3.45, -5.08, 38.85], [-1.33, -1.03, 38.76], [-3.35, -3.04, 38.09], [-6.73, -3.24, 37.31], [-4.75, -5.32, 37.11], [-1.96, -1.98, 36.97], [-6.76, -5.34, 36.97], [-8.77, -5.36, 36.82], [-3.6, -0.72, 36.63], [-0.56, -0.92, 35.84], [-2.59, -2.93, 35.17], [-3.66, -5.6, 35.08], [-5.24, -2.15, 35.02], [-6.33, -4.81, 34.93], [-5.15, -0.1, 34.26], [-2.11, -0.3, 33.47], [-6.54, -2.38, 33.28], [-6.94, -5.76, 33.16], [-2.15, -2.4, 33.13], [-4.16, -2.42, 32.96], [-8.61, -4.52, 32.83], [-5.53, -4.71, 32.05], [-7.6, -6.71, 31.4], [-5.47, -2.71, 31.19], [-3.7, -5.9, 31.36], [-1.64, -2.02, 31.1], [-3.71, -3.96, 30.41], [-7.17, -4.25, 29.57], [-5.12, -6.17, 29.63], [-2.32, -2.89, 29.29], [-7.13, -6.32, 29.35], [-9.13, -6.22, 29.29], [-4.02, -1.68, 29.21], [-0.97, -1.83, 28.26], [-4.21, -6.55, 27.77], [-6.37, -6.49, 27.31]], "largest_force_eV_per_A": 0.063}, "notes_on_the_results": {"warnings": ["BiO₂'s bare levels, and so the dipole, are those of its partly filled plane, and may be far from a real surface's. So may the line-up, where the crystals hardly bond."]}, "run_times": ["structure search with the learned potential PET-MAD and D3 (132 atoms): 385 s on 16 vCPUs (AMD EPYC).", "r²SCAN+rVV10 potentials and edges of a bulk crystal in our DFT code, 2 runs (6 to 12 atoms): 6 to 20 s each on 16 vCPUs (AMD EPYC, Intel Xeon).", "HSE06 band edges of a bulk crystal in our DFT code, 2 runs (6 to 12 atoms): 5 to 13 s each on 16 vCPUs (AMD EPYC).", "r²SCAN+rVV10 relaxation of a slab in our DFT code, 3 runs (60 to 132 atoms): 57 to 565 s each on 16 vCPUs (AMD EPYC).", "r²SCAN+rVV10 single point of a slab in our DFT code, 3 runs (60 to 132 atoms): 29 to 138 s each on 16 vCPUs (AMD EPYC, Intel Xeon)."]}